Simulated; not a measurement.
{"property": "local vibrational modes of a defect", "host": "zinc-blende GaSb", "formula": "GaSb", "defect": "Ga on a site of Sb paired with Si on a site of Sb", "symbol": "Ga_Sb–Si_Sb", "charge": "-1", "method": "Plane-wave PAW DFT in VASP 6.6.1, in the meta-GGA r²SCAN, was to relax the defect in a supercell, of 64 sites with a 2×2×2 k-mesh, and find its modes by finite displacements. The form and spin that it starts from were the lowest at this charge in HSE06, in a search of many sites, shapes and spins in our DFT code, on an earlier build, in which this charge is stable for some Fermi levels. That leaves out states whose carrier spreads into the host's bands. Such a search misses a lower form in about 4% of cases.", "no_result_in_r²SCAN_in_that_cell": "Its highest filled level and its lowest empty one nearly coincide. So it has no wavenumbers here, which doesn't show that the real defect lacks local modes.", "run_times": ["r²SCAN relaxation, force constants and local modes, in VASP, with no result: 4,570 s on 32 vCPUs (Intel Xeon)."]}